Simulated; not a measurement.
{"material": "Fd-3m C(110) on F-43m BP(110)", "family": "junctions of semiconductors and insulators", "design": {"substrate": "BP", "film": "C", "fit": 1}, "method": "One abrupt interface between two stoichiometric slabs in vacuum, at 0 K, with the film strained to the substrate. Indices are on the axes of each space group's standard setting. Each crystal was relaxed beforehand in r²SCAN+rVV10 in VASP. The learned potential PET-MAD ranked its faces and endings, and with D3 chose the arrangement, and but for magnetic metals and some other magnets set the film's thinning and inner displacements and each slab's far face, which DFT holds as they are. r²SCAN+rVV10 in our DFT code (PAW, 480 eV, dipole correction) relaxed up to 6 Å on each side of the interface, and the same atoms of each slab alone, for up to three pairs of endings. The values are those of the pair with the highest work of separation less the cost of its two cuts, which is the potential's. A bare slab of diamond, Si, Ge or SiC is then run again, as a single point, from alternating spins on its atoms that lack a fourth neighbour. If that lowers it by over 0.02 J/m², the joined cell is run from the same start. A cell that spin lowers by over 0.005 J/m², and leaves with a force of over 0.3 eV/Å, is relaxed again with it, and each cell's lowest state counts. That is done for the first pair of endings, and for any other that trails it by less than the first's bare slabs gain plus 0.15 J/m², and their ranking then counts each joined cell's gain too. Band edges are those of the unstrained bulk crystals in HSE06, plus any spin–orbit shift, lined up by the atoms' potentials in each slab's middle, and followed to the interface along any field there.", "check_against_measurements": {"summary": "The valence offsets were compared with published measurements on 103 pairs, whatever face was measured, and the conduction offsets on 40, many of them derived from measured gaps. They were 0.91 and 0.93 eV off (root mean square). Half of the valence offsets were within 0.38 eV, but 19 missed by over 1 eV, and the worst by 3.9 eV. Sorted afterwards, those with a face that is said to be made neutral by a partly filled plane, or with a warning of a field, did no better than predicting no change, and those with a gap of over 6 eV were about 1.2 eV off. The work and the dipole are unchecked. About a fifth of the library was added after this comparison: most of its magnets, ordered alloys and semimetals, every crystal of over 24 atoms, and those with Pr, Nd or a noble gas.", "properties": {"valence offset": {"bar": "missed, with a mean error in a change of 0.92 eV, against a bar of 0.35 and 1.76 for predicting no change", "least_change_taken_as_resolved": "0.95 eV"}, "conduction offset": {"bar": "missed, with a mean error in a change of 0.70 eV, against a bar of 0.35 and 1.42 for predicting no change", "least_change_taken_as_resolved": "0.95 eV"}}}, "known_limit": "Our DFT code often warns that a k-mesh, which is shifted off Γ, lacks the crystal's symmetry. For 107 bulk crystals with that warning, the HSE06 gaps were within 0.1 eV of VASP's. Its effect on the slabs is untested.", "warnings": ["Nothing tests how far the two crystals would react in time, or whether this interface could be grown. Other faces, endings or oxygen contents can give very different values."], "caution": "Some of these results are doubtful; see the notes after them.", "substrate": {"formula": "BP", "space_group": "F-43m", "lattice_lengths_A": [4.527, 4.527, 4.527], "face": "(110)", "cells_in_the_ending": 1, "outer_planes_before_relaxing": "BP, BP at 1.6 Å", "on_the_relaxed_bare_face": "each element's outermost atom lies at a depth of 0.0 Å for P and 0.5 Å for B", "hse06_gap_eV": 1.95, "r2scan_rvv10_gap_without_spin_orbit_coupling_eV": 1.38, "spin_orbit_coupling_included": false, "bare_ionisation_energy_eV": 6.09, "bare_electron_affinity_eV": 4.14}, "film": {"formula": "C", "space_group": "Fd-3m", "lattice_lengths_A": [3.559, 3.559, 3.559], "face": "(110)", "cells_in_the_ending": 1, "outer_planes_before_relaxing": "C₂, C₂ at 1.3 Å, C₂ at 2.5 Å", "note": "The lattice lengths are the unstrained crystal's, and the bare levels the strained film's.", "hse06_gap_eV": 5.3, "r2scan_rvv10_gap_without_spin_orbit_coupling_eV": 4.34, "spin_orbit_coupling_included": false, "bare_ionisation_energy_eV": 7.01, "bare_electron_affinity_eV": 1.71}, "fit": "3 cells of C(110) on 2 of BP(110), with [1-1-2] along [001], in 29.0 Å² and 128 atoms; the film is strained by +3.9% and +3.9% in the plane and −0.6% along its normal", "values": {"valence_offset_eV": -0.92, "conduction_offset_eV": 2.44, "work_of_separation_J_per_m2": 3.14, "shortest_distance_across_A": 1.61, "interface_dipole_eV": 0.0, "alignment": "straddling (type I), with the lower conduction edge in BP and the higher valence edge in BP"}, "standard_errors": {}, "definitions": {"valence_offset_eV": "The film's valence edge less the substrate's.", "conduction_offset_eV": "The film's conduction edge less the substrate's.", "work_of_separation_J_per_m2": "The energy to part the interface into two relaxed slabs, with the film still strained.", "shortest_distance_across_A": "The shortest distance between an atom of the substrate and one of the film.", "interface_dipole_eV": "How far joining raises the film's levels against the substrate's, from where a common vacuum level puts them."}, "search": ["the learned potential PET-MAD, with D3's dispersion, relaxed 32 placings, and has a work of separation of 3.33 J/m² for this one", "BP ends, before relaxing and in one cell of its face, in BP, BP at 1.6 Å", "C ends, before relaxing and in one cell of its face, in C₂, C₂ at 1.3 Å, C₂ at 2.5 Å", "the far face of C, away from the interface, is capped with hydrogen, which the count of atoms includes"], "other_endings": [], "bonding": "shortest distance across 1.61 Å (C–B, the film's atom first); contacts within 1.17 times their covalent radii and 0.7 Å of both atoms' shortest: C–B 6.9 per nm² at 1.61–1.77 Å, C–P 6.9 per nm² at 1.81–1.97 Å", "structure": {"cell_A": [[0.0, 4.527, 0.0], [-6.402, 0.0, 0.0], [0.0, 0.0, 50.4]], "symbols": "B P B P B P B P B P B P B P B P B P B P B P B P B P B P B P B P B P B P B P B P B P B P B P B P B P B P B P B P C C C C C C C C C C C C C C C C C C C C C C H H C C C C C C C C C C C C C C C C C C C C C C H H C C C C C C C C C C C C C C C C C C C C C C H H", "substrate_atoms": 56, "positions_from_the_learned_potential_A": [[-1.6, 2.03, 7.75], [-3.2, 1.09, 7.28], [-3.2, 0.0, 8.99], [-1.6, 3.43, 9.02], [-1.6, 2.26, 10.63], [-3.2, 1.13, 10.61], [-3.2, 0.0, 12.22], [-1.6, 3.4, 12.22], [-1.6, 2.26, 13.82], [-3.2, 1.13, 13.82], [-3.2, 0.0, 15.42], [-1.6, 3.4, 15.42], [-1.6, 2.26, 17.02], [-3.2, 1.13, 17.02], [-3.2, 0.0, 18.62], [-1.6, 3.4, 18.62], [-1.6, 2.26, 20.22], [-3.2, 1.13, 20.22], [-3.2, 0.0, 21.82], [-1.6, 3.4, 21.82], [-1.6, 2.26, 23.42], [-3.2, 1.13, 23.42], [-3.18, 4.51, 25.01], [-1.59, 3.39, 25.03], [-1.62, 2.29, 26.68], [-3.21, 1.18, 26.55], [-3.4, 0.18, 28.13], [-1.69, 3.66, 28.14], [-4.8, 2.03, 7.75], [-6.4, 1.09, 7.28], [-6.4, 0.0, 8.99], [-4.8, 3.43, 9.02], [-4.8, 2.26, 10.63], [-6.4, 1.13, 10.61], [0.0, 0.0, 12.22], [-4.8, 3.4, 12.22], [-4.8, 2.26, 13.82], [0.0, 1.13, 13.82], [0.0, 0.0, 15.42], [-4.8, 3.4, 15.42], [-4.8, 2.26, 17.02], [0.0, 1.13, 17.02], [0.0, 0.0, 18.62], [-4.8, 3.4, 18.62], [-4.8, 2.26, 20.22], [0.0, 1.13, 20.22], [0.0, 0.0, 21.82], [-4.8, 3.4, 21.82], [-4.8, 2.26, 23.41], [-0.0, 1.14, 23.43], [-0.02, 0.02, 25.04], [-4.82, 3.42, 25.0], [-4.8, 2.18, 26.49], [-6.39, 1.1, 26.69], [-6.27, 4.33, 28.25], [-4.67, 3.24, 28.04], [-0.01, 1.65, 42.2], [-5.84, 0.19, 42.2], [-6.4, 3.93, 40.99], [-1.59, 3.94, 40.99], [-6.39, 1.68, 39.73], [-5.86, 0.16, 39.73], [-6.39, 3.94, 38.49], [-1.59, 3.94, 38.49], [-6.39, 1.67, 37.23], [-5.86, 0.16, 37.23], [-6.39, 3.94, 35.98], [-1.59, 3.94, 35.98], [-6.39, 1.67, 34.73], [-5.86, 0.16, 34.73], [-6.39, 3.94, 33.48], [-1.59, 3.94, 33.48], [-6.4, 1.68, 32.24], [-5.86, 0.17, 32.22], [-6.38, 3.95, 30.95], [-1.6, 3.93, 30.97], [-0.09, 1.62, 29.93], [-5.83, 0.3, 29.71], [-6.07, 2.13, 43.12], [-6.18, 4.24, 43.12], [-2.14, 3.16, 42.2], [-1.58, 1.7, 42.2], [-2.13, 0.92, 40.99], [-3.72, 0.92, 40.99], [-2.12, 3.18, 39.73], [-1.59, 1.67, 39.73], [-2.12, 0.92, 38.49], [-3.73, 0.92, 38.49], [-2.12, 3.18, 37.23], [-1.59, 1.67, 37.23], [-2.12, 0.92, 35.98], [-3.73, 0.92, 35.98], [-2.12, 3.18, 34.73], [-1.59, 1.67, 34.73], [-2.12, 0.92, 33.48], [-3.73, 0.92, 33.48], [-2.13, 3.18, 32.23], [-1.59, 1.66, 32.25], [-2.15, 0.87, 30.98], [-3.71, 0.92, 30.97], [-2.17, 3.05, 29.76], [-1.49, 1.71, 29.93], [-1.8, 3.64, 43.12], [-1.91, 1.22, 43.12], [-4.28, 0.14, 42.2], [-3.71, 3.21, 42.2], [-4.26, 2.42, 40.99], [-5.86, 2.43, 40.99], [-4.26, 0.17, 39.73], [-3.73, 3.18, 39.73], [-4.26, 2.43, 38.49], [-5.86, 2.43, 38.49], [-4.26, 0.17, 37.23], [-3.73, 3.18, 37.23], [-4.26, 2.43, 35.98], [-5.86, 2.43, 35.98], [-4.26, 0.17, 34.73], [-3.73, 3.18, 34.73], [-4.26, 2.43, 33.48], [-5.86, 2.43, 33.48], [-4.26, 0.16, 32.22], [-3.73, 3.18, 32.23], [-4.28, 2.42, 30.98], [-5.84, 2.48, 30.97], [-4.18, 0.2, 29.72], [-3.78, 3.18, 29.78], [-3.94, 0.62, 43.12], [-4.05, 2.73, 43.12]], "relaxed_positions_A": [[-1.6, 2.03, 7.75], [-3.2, 1.09, 7.28], [-3.2, 0.0, 8.99], [-1.6, 3.43, 9.02], [-1.6, 2.26, 10.63], [-3.2, 1.13, 10.61], [-3.2, 0.0, 12.22], [-1.6, 3.4, 12.22], [-1.6, 2.26, 13.82], [-3.2, 1.13, 13.82], [-3.2, 0.0, 15.42], [-1.6, 3.4, 15.42], [-1.6, 2.26, 17.02], [-3.2, 1.13, 17.02], [-3.2, 0.0, 18.62], [-1.6, 3.4, 18.62], [-1.6, 2.26, 20.22], [-3.2, 1.13, 20.22], [-3.2, 0.0, 21.82], [-1.6, 3.4, 21.82], [-1.59, 2.26, 23.43], [-3.19, 1.13, 23.43], [-3.18, 4.51, 25.02], [-1.58, 3.38, 25.03], [-1.61, 2.29, 26.68], [-3.21, 1.18, 26.57], [-3.4, 0.18, 28.16], [-1.69, 3.64, 28.15], [-4.8, 2.03, 7.75], [-6.4, 1.09, 7.28], [-6.4, 0.0, 8.99], [-4.8, 3.43, 9.02], [-4.8, 2.26, 10.63], [-6.4, 1.13, 10.61], [0.0, 0.0, 12.22], [-4.8, 3.4, 12.22], [-4.8, 2.26, 13.82], [0.0, 1.13, 13.82], [0.0, 0.0, 15.42], [-4.8, 3.4, 15.42], [-4.8, 2.26, 17.02], [0.0, 1.13, 17.02], [0.0, 0.0, 18.62], [-4.8, 3.4, 18.62], [-4.8, 2.26, 20.22], [0.0, 1.13, 20.22], [0.0, 0.0, 21.82], [-4.8, 3.4, 21.82], [-4.8, 2.26, 23.42], [-0.0, 1.13, 23.43], [-0.01, 0.01, 25.05], [-4.81, 3.41, 25.01], [-4.8, 2.19, 26.51], [-6.39, 1.1, 26.7], [-6.28, 4.32, 28.27], [-4.66, 3.25, 28.05], [-0.01, 1.65, 42.23], [-5.84, 0.19, 42.23], [-6.4, 3.94, 41.02], [-1.59, 3.94, 41.02], [-6.39, 1.68, 39.77], [-5.86, 0.16, 39.77], [-6.39, 3.94, 38.52], [-1.59, 3.94, 38.52], [-6.39, 1.68, 37.27], [-5.86, 0.16, 37.27], [-6.39, 3.94, 36.02], [-1.59, 3.94, 36.02], [-6.39, 1.68, 34.76], [-5.86, 0.16, 34.76], [-6.39, 3.94, 33.51], [-1.59, 3.94, 33.51], [-6.4, 1.68, 32.27], [-5.86, 0.17, 32.25], [-6.38, 3.95, 30.98], [-1.6, 3.93, 31.0], [-0.07, 1.62, 29.93], [-5.83, 0.27, 29.74], [-6.07, 2.13, 43.15], [-6.18, 4.24, 43.16], [-2.14, 3.16, 42.23], [-1.58, 1.7, 42.23], [-2.13, 0.92, 41.02], [-3.72, 0.92, 41.02], [-2.12, 3.19, 39.77], [-1.59, 1.67, 39.77], [-2.12, 0.92, 38.52], [-3.73, 0.92, 38.52], [-2.12, 3.19, 37.27], [-1.59, 1.67, 37.27], [-2.12, 0.92, 36.02], [-3.73, 0.92, 36.02], [-2.12, 3.19, 34.76], [-1.59, 1.67, 34.76], [-2.12, 0.92, 33.51], [-3.73, 0.92, 33.51], [-2.13, 3.18, 32.26], [-1.58, 1.67, 32.27], [-2.14, 0.87, 31.01], [-3.71, 0.92, 30.99], [-2.16, 3.06, 29.8], [-1.5, 1.71, 29.94], [-1.8, 3.64, 43.15], [-1.91, 1.23, 43.16], [-4.28, 0.14, 42.23], [-3.71, 3.21, 42.23], [-4.26, 2.43, 41.02], [-5.86, 2.43, 41.02], [-4.26, 0.17, 39.77], [-3.73, 3.18, 39.77], [-4.26, 2.43, 38.52], [-5.86, 2.43, 38.52], [-4.26, 0.17, 37.27], [-3.73, 3.18, 37.27], [-4.26, 2.43, 36.02], [-5.86, 2.43, 36.02], [-4.26, 0.17, 34.76], [-3.73, 3.18, 34.76], [-4.26, 2.43, 33.51], [-5.86, 2.43, 33.51], [-4.26, 0.17, 32.25], [-3.73, 3.18, 32.26], [-4.28, 2.42, 31.0], [-5.85, 2.48, 31.0], [-4.18, 0.19, 29.75], [-3.77, 3.18, 29.81], [-3.94, 0.62, 43.15], [-4.04, 2.73, 43.16]], "largest_force_eV_per_A": 0.23}, "spins_of_the_dangling_bonds": ["from a start with alternating spins, and in our DFT code's spheres, the 6 atoms with dangling bonds on C's joining face keep 0.25 µB, of both signs, when it's bare, and 0.00 to 0.21 µB, of both signs, in the joined cell", "spin on the dangling bonds of its joining face lowers C's bare slab by 0.20 J/m², once it's relaxed again", "starting the dangling bonds with spin lowers the joined cell by 0.02 J/m², once it's relaxed again"], "notes_on_the_results": {"warnings": ["Alone, the slab of C has states deep in its gap, as a face that isn't fully reconstructed does. Its bare levels, the dipole and the work may therefore be far from a real surface's, and so may the line-up where the crystals hardly bond.", "The dangling bonds' spins were started only in the collinear ways that the method names, on structures that were found without them. r²SCAN often favours magnetism too much, and the real face may have none."]}, "run_times": ["structure search with the learned potential PET-MAD and D3 (128 atoms): 400 s on 16 vCPUs (AMD EPYC).", "r²SCAN+rVV10 potentials and edges of a bulk crystal in our DFT code, 2 runs (2 atoms): 6 to 7 s each on 16 vCPUs (AMD EPYC, Intel Xeon).", "HSE06 band edges of a bulk crystal in our DFT code, 2 runs (2 atoms): 4 to 7 s each on 16 vCPUs (AMD EPYC, Intel Xeon).", "r²SCAN+rVV10 relaxation of a slab in our DFT code, 3 runs (56 to 128 atoms): 34 to 356 s each on 16 vCPUs (AMD EPYC).", "r²SCAN+rVV10 single point of a slab in our DFT code, 3 runs (56 to 128 atoms): 20 to 59 s each on 16 vCPUs (AMD EPYC, Intel Xeon).", "r²SCAN+rVV10 single point of a slab, from further starts of its spins, in our DFT code, 4 runs (72 to 128 atoms): 27 to 259 s each on 16 vCPUs (AMD EPYC, Intel Xeon).", "r²SCAN+rVV10 relaxation of a slab, from further starts of its spins, in our DFT code, 3 runs (72 to 128 atoms): 258 to 3,726 s each on 16 vCPUs (AMD EPYC, Intel Xeon).", "HSE06 band edges of BP, at listed points and over the zone, in our DFT code (2 atoms): 7 s on 16 vCPUs (AMD EPYC).", "HSE06 band edges of C, at listed points and over the zone, in our DFT code (2 atoms): 6 s on 16 vCPUs (AMD EPYC)."]}